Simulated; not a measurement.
{"material": "amorphous Ge₃₁Si₈Se₆₁", "family": "chalcogenide glasses", "design": {"Ge": 31, "As": 0, "Sb": 0, "Si": 8, "Ga": 0, "chalcogens": {"Se": 100}}, "nominal_atomic_percent": {"Ge": 31, "Si": 8, "Se": 61.0}, "method": "One small cell of this glass, which a learned potential quenched from the melt. r²SCAN-D3 in the DFT code relaxed the atoms without spin, in a cell whose volume the potential had set, and HSE06 was run on the result. A gap lies between a cell's highest filled and lowest empty levels at Γ. The gap without tail states leaves about four orbitals per hundred atoms out of each band. The formation energy is from the elements' crystals, with no correction. The quench is many orders of magnitude faster than any real melt's, and the glass has no hydrogen or pores, so a deposited film may be denser or lighter. This composition may crystallise or unmix when it is really melted. In tests r²SCAN-D3 lowered the potential's resting cells by 20 to 75 meV/atom, so the potential's structures are approximate.", "check_against_measurements": "None of these values has been checked against measurements.", "atoms_in_the_cell": {"Ge": 25, "Se": 49, "Si": 6}, "shows_crystalline_order": false, "formation_energy_ev_per_atom": -0.232, "r2scan_gap_ev": 1.364, "r2scan_gap_without_tail_states_ev": 1.868, "hse06_gap_ev": 1.814, "hse06_gap_without_tail_states_ev": 2.368, "relaxation": {"converged": true, "steps": 31, "energy_change_ev": -2.146, "largest_force_left_ev_per_angstrom": 0.04}, "structure_from_the_learned_potential": {"cubic_cell_side_angstrom": 13.307, "positions_angstrom": {"Ge": [[3.344, 4.96, 4.158], [9.719, 4.248, 1.938], [0.232, 3.687, 11.04], [1.84, 7.832, 6.027], [4.618, 6.488, 7.253], [5.285, 11.407, 1.765], [8.944, 1.836, 3.983], [4.848, 1.596, 3.17], [8.499, 12.623, 6.019], [0.254, 13.27, 11.083], [4.019, 12.761, 6.791], [7.176, 12.118, 8.897], [11.283, 0.225, 12.142], [8.171, 6.067, 8.182], [9.775, 10.374, 5.573], [10.051, 3.48, 11.53], [1.594, 11.444, 8.287], [6.859, 7.544, 4.557], [4.213, 9.351, 8.816], [1.472, 2.76, 1.343], [6.728, 11.57, 12.395], [1.796, 1.499, 4.492], [13.075, 10.478, 13.086], [12.073, 1.14, 3.123], [3.775, 7.997, 2.139]], "Se": [[12.919, 12.598, 8.862], [6.919, 10.309, 10.401], [9.951, 1.813, 9.811], [13.019, 3.461, 8.616], [0.207, 9.225, 1.768], [9.943, 13.088, 3.372], [12.509, 8.622, 11.708], [4.288, 8.617, 6.202], [12.125, 10.14, 6.112], [11.324, 2.435, 13.28], [0.04, 5.573, 0.691], [13.128, 0.582, 5.321], [7.843, 1.693, 6.033], [1.712, 9.196, 9.005], [2.047, 7.005, 3.494], [7.016, 10.054, 0.872], [6.186, 11.563, 6.748], [3.452, 4.205, 0.85], [4.705, 12.573, 13.062], [2.571, 5.412, 6.687], [10.771, 5.614, 10.811], [5.692, 6.685, 2.526], [3.562, 10.249, 2.872], [9.525, 9.677, 3.285], [7.744, 2.784, 2.218], [9.435, 12.265, 8.258], [11.439, 11.909, 0.647], [12.041, 6.897, 4.452], [9.216, 8.282, 6.862], [10.274, 7.367, 0.907], [3.883, 1.672, 5.779], [8.468, 13.247, 12.645], [2.193, 11.479, 5.959], [4.802, 7.035, 9.508], [6.149, 12.838, 3.429], [1.938, 5.486, 10.862], [12.559, 7.117, 8.192], [3.431, 12.737, 9.096], [9.876, 4.632, 7.179], [2.567, 0.546, 2.418], [3.172, 7.841, 13.133], [6.49, 5.457, 6.25], [8.732, 5.921, 3.814], [1.784, 1.765, 11.316], [7.713, 3.521, 11.943], [1.59, 11.596, 12.161], [6.266, 0.887, 9.682], [1.132, 3.7, 3.797], [10.893, 3.262, 4.02]], "Si": [[8.0, 1.471, 11.002], [2.169, 5.782, 13.092], [10.206, 7.518, 3.207], [11.445, 7.98, 6.397], [12.493, 7.677, 0.47], [11.499, 5.133, 8.658]]}}, "structure_relaxed_by_dft": {"cubic_cell_side_angstrom": 13.307, "positions_angstrom": {"Ge": [[3.425, 5.088, 4.126], [9.279, 3.938, 1.553], [0.485, 3.423, 10.83], [2.527, 8.02, 6.309], [5.117, 6.119, 7.391], [5.283, 11.834, 1.931], [9.286, 1.437, 3.675], [5.936, 2.027, 3.962], [8.334, 12.544, 6.019], [0.567, 13.153, 11.199], [3.747, 12.861, 7.129], [6.94, 12.482, 9.166], [11.43, 0.306, 11.371], [8.425, 5.103, 8.076], [8.707, 9.785, 6.15], [10.121, 3.868, 10.918], [1.884, 10.893, 8.571], [6.437, 6.961, 3.869], [4.867, 8.984, 8.943], [1.303, 2.958, 1.755], [6.76, 12.265, 12.633], [1.849, 1.716, 4.745], [13.0, 10.66, 13.207], [12.383, 0.642, 2.893], [3.736, 8.152, 1.854]], "Se": [[13.192, 11.94, 9.163], [6.602, 10.796, 10.809], [9.549, 2.289, 9.251], [13.171, 3.279, 8.551], [12.985, 9.516, 1.988], [10.303, 12.666, 3.602], [12.382, 8.774, 11.857], [5.082, 8.333, 6.389], [11.172, 10.105, 6.089], [11.867, 2.862, 12.327], [13.071, 5.802, 0.934], [13.186, 0.579, 5.248], [7.989, 1.782, 5.665], [2.338, 8.662, 9.175], [2.305, 7.255, 3.56], [7.286, 10.855, 1.124], [6.002, 11.911, 7.042], [3.18, 4.425, 0.979], [4.797, 0.013, 0.112], [2.894, 5.482, 6.771], [10.948, 5.928, 10.177], [5.815, 7.165, 1.507], [3.536, 10.396, 2.62], [8.288, 8.907, 3.763], [7.682, 1.945, 1.975], [9.151, 12.442, 8.425], [11.254, 12.215, 0.053], [11.636, 6.949, 4.252], [9.116, 7.624, 7.382], [9.937, 7.408, 0.892], [3.459, 1.838, 6.551], [8.598, 0.397, 12.253], [2.367, 11.172, 6.199], [5.415, 6.633, 9.633], [5.654, 12.85, 4.012], [1.575, 5.497, 10.977], [12.881, 7.053, 7.565], [3.532, 12.369, 9.438], [10.379, 4.359, 6.664], [2.859, 1.218, 2.674], [2.688, 8.007, 13.023], [6.566, 4.543, 6.49], [8.402, 5.329, 3.549], [2.067, 1.732, 11.175], [7.907, 4.009, 11.845], [1.754, 11.629, 12.61], [5.958, 1.312, 9.8], [1.146, 3.966, 4.24], [11.02, 2.977, 3.253]], "Si": [[7.883, 1.962, 10.79], [1.835, 5.91, 13.227], [9.684, 7.198, 3.151], [11.127, 7.872, 6.324], [12.183, 7.879, 0.62], [11.821, 5.098, 8.204]]}}, "run_times": ["a learned potential's quench at 0.5 K/ps in LAMMPS, 4 melts to a run, 4 runs (400 atoms): 6,166 to 7,473 s each on 4 vCPUs (AMD EPYC).", "a learned potential's quench of 6 small cells in LAMMPS (80 atoms): 316 s on 4 vCPUs (AMD EPYC).", "r²SCAN-D3 relaxation, 6 runs (80 to 82 atoms): 162 to 381 s each on 16 vCPUs (AMD EPYC, Intel Xeon).", "r²SCAN-D3 single point, 6 runs (80 to 82 atoms): 9 to 37 s each on 16 vCPUs (AMD EPYC, Intel Xeon).", "HSE06 single point, 6 runs (80 to 82 atoms): 28 to 55 s each on 16 vCPUs (AMD EPYC)."]}